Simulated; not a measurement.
{"material": "Fm-3m Cu(100) on R-3 CaMgC₂O₆(10-14)", "family": "metals on semiconductors and insulators", "design": {"substrate": "CaMgC2O6", "film": "Cu", "fit": 1}, "method": "One abrupt interface between two stoichiometric slabs in vacuum, at 0 K, with the film strained to the substrate. Indices are on the axes of each space group's standard setting. Each crystal was relaxed beforehand in r²SCAN+rVV10 in VASP. The learned potential PET-MAD ranked its faces and endings, and with D3 chose the arrangement, and but for magnetic metals and some other magnets set the film's thinning and inner displacements and each slab's far face, which DFT holds as they are. r²SCAN+rVV10 in our DFT code (PAW, 480 eV, dipole correction) relaxed up to 6 Å on each side of the interface, and the same atoms of each slab alone, for up to three pairs of endings. The values are those of the pair with the highest work of separation less the cost of its two cuts, which is the potential's less what the bare slabs gain in DFT. Band edges are those of the unstrained bulk crystals in HSE06, plus any spin–orbit shift from r²SCAN in VASP, lined up by the atoms' potentials in each slab's middle, and followed to the interface along any field there.", "check_against_measurements": {"summary": "The barriers were compared with published measurements on 249 pairs, whatever face was measured and with a pair's two barriers related by its measured gap, and were 0.45 eV off for electrons and 0.53 for holes (root mean square), with the largest misses on wide gaps. Their differences between two substrates under one metal beat predicting none, though for electrons only narrowly without the gaps of over 5 eV, but those between two metals on one substrate didn't: they were 0.44 eV off against 0.38, though 70% of those measured at 0.2 eV or more had the right sign. The works were compared with those of 62 pairs, mostly from liquid drops on ceramics or glass and then raised by 28% (the median by which the solid metals' calculated surface energies exceed their liquids' measured surface tensions), and were 0.76 J/m² too high on average, most of all on nitrides, SiC and diamond, and their differences were worse than predicting none (1.04 against 0.54 J/m²). The dipole is unchecked. Where two metals' barriers were calculated to differ by 0.65 eV or more, the measured difference was typically a third of that, so a ranking of metals is the calculation's, and may not hold in real contacts. The 25 electron barriers that were calculated at 0.6 eV or less, with 1.5 eV or more for holes, were 0.5 eV too low on average. About a fifth of the library was added after this comparison: most of its magnets, ordered alloys and semimetals, every crystal of over 24 atoms, and those with Pr, Nd or a noble gas. Eleven electron barriers with those metals, seven of them Cr's, were then 0.77 eV off, or 0.43 without Cr on BN, which was 2.2 eV too low. Three more were stopped unfinished.", "properties": {"electron barrier": {"bar": "missed, with an error in a change of substrate of 0.63 eV, against a bar of 0.40 and 1.31 for predicting no change", "least_change_taken_as_resolved": "0.65 eV"}, "hole barrier": {"bar": "missed, with an error in a change of substrate of 0.80 eV, against a bar of 0.40 and 1.71 for predicting no change", "least_change_taken_as_resolved": "0.8 eV"}}, "failed": {"a barrier's change between two metals on one substrate": "an error of 0.44 eV, against a bar of 0.40 and 0.38 for predicting no change", "work of separation": "an error in a change of 1.04 J/m², against a bar of 0.45 and 0.54 for predicting no change"}}, "warnings": ["Nothing tests how far the two crystals would react in time, or whether this interface could be grown. Other faces, endings or oxygen contents can give very different values."], "caution": "Some of these results are doubtful; see the notes after them.", "substrate": {"formula": "CaMgC2O6", "space_group": "R-3", "lattice_lengths_A": [4.799, 4.799, 15.788], "face": "(10-14)", "cells_in_the_ending": 1, "outer_planes_before_relaxing": "O₂, CaMgC₂O₂ at 0.9 Å, O₂ at 1.7 Å, O₂ at 3.0 Å", "on_the_relaxed_bare_face": "each element's outermost atom lies at a depth of 0.0 Å for O, 0.6 Å for C, 0.8 Å for Ca and 0.9 Å for Mg", "hse06_gap_eV": 7.2, "r2scan_rvv10_gap_without_spin_orbit_coupling_eV": 5.84, "spin_orbit_coupling_included": false, "bare_ionisation_energy_eV": 7.98, "bare_electron_affinity_eV": 0.78}, "film": {"formula": "Cu", "space_group": "Fm-3m", "lattice_lengths_A": [3.569, 3.569, 3.569], "face": "(100)", "cells_in_the_ending": 1, "outer_planes_before_relaxing": "Cu, Cu at 1.8 Å", "note": "The lattice lengths are the unstrained crystal's, and the bare levels the strained film's.", "bare_work_function_eV": 4.66}, "fit": "6 cells of Cu(100) on 1 of CaMgC₂O₆(10-14), with [011] along [1-210], in 36.7 Å² and 112 atoms; the film is strained by +0.9% and −4.9% in the plane and +2.5% along its normal", "values": {"electron_barrier_eV": 2.9, "hole_barrier_eV": 4.3, "work_of_separation_J_per_m2": 0.59, "shortest_distance_across_A": 2.18, "interface_dipole_eV": 0.98}, "standard_errors": {}, "definitions": {"electron_barrier_eV": "The substrate's conduction edge less the Fermi level.", "hole_barrier_eV": "The Fermi level less the substrate's valence edge.", "work_of_separation_J_per_m2": "The energy to part the interface into two relaxed slabs, with the film still strained.", "shortest_distance_across_A": "The shortest distance between an atom of the substrate and one of the film.", "interface_dipole_eV": "How far joining raises the film's levels against the substrate's, from where a common vacuum level puts them."}, "search": ["the learned potential PET-MAD, with D3's dispersion, relaxed 32 placings, and has a work of separation of 0.80 J/m² for this one", "CaMgC₂O₆ ends, before relaxing and in one cell of its face, in O₂, CaMgC₂O₂ at 0.9 Å, O₂ at 1.7 Å, O₂ at 3.0 Å"], "other_endings": [], "bonding": "shortest distance across 2.18 Å (Cu–O, the film's atom first); contacts within 1.17 times their covalent radii and 0.7 Å of both atoms' shortest: Cu–O 2.7 per nm² at 2.18 Å, Cu–Ca 2.7 per nm² at 3.08 Å", "structure": {"cell_A": [[4.799, 0.0, 0.0], [0.0, 7.642, 0.0], [0.0, 0.0, 44.8]], "symbols": "O O C O Ca Mg O C O O O O C O Ca Mg O C O O O O C O Ca Mg O C O O O O C O Ca Mg O C O O O O C O Ca Mg O C O O O O C O Ca Mg O C O O O O C O Ca Mg O C O O Cu Cu Cu Cu Cu Cu Cu Cu Cu Cu Cu Cu Cu Cu Cu Cu Cu Cu Cu Cu Cu Cu Cu Cu Cu Cu Cu Cu Cu Cu Cu Cu Cu Cu Cu Cu Cu Cu Cu Cu Cu Cu", "substrate_atoms": 70, "positions_from_the_learned_potential_A": [[1.96, 5.86, 6.6], [3.33, 2.17, 6.74], [2.48, 6.81, 7.25], [1.22, 2.72, 7.26], [0.04, 4.79, 7.39], [0.03, 1.05, 7.51], [3.77, 6.94, 7.28], [2.5, 2.84, 7.43], [1.75, 7.63, 7.94], [2.93, 3.7, 8.3], [4.31, 1.31, 9.43], [0.77, 5.15, 9.59], [0.02, 2.21, 10.2], [3.53, 5.79, 10.2], [2.37, 0.21, 10.23], [2.41, 4.05, 10.24], [1.29, 2.31, 10.29], [0.0, 5.87, 10.32], [4.05, 2.96, 10.9], [0.52, 6.71, 11.14], [1.89, 4.35, 12.23], [3.17, 0.5, 12.48], [2.4, 5.22, 13.03], [1.12, 1.14, 13.09], [4.8, 3.23, 13.12], [4.8, 7.05, 13.12], [3.68, 5.32, 13.15], [2.4, 1.24, 13.2], [1.63, 5.96, 13.76], [2.91, 2.11, 14.01], [4.29, 7.36, 15.09], [0.77, 3.51, 15.34], [4.8, 0.59, 15.89], [3.52, 4.15, 15.95], [2.4, 6.24, 15.98], [2.4, 2.42, 15.98], [1.28, 0.69, 16.01], [4.8, 4.25, 16.07], [4.03, 1.33, 16.62], [0.51, 5.12, 16.87], [1.89, 2.74, 17.95], [3.17, 6.53, 18.2], [2.4, 3.61, 18.76], [1.12, 7.17, 18.81], [4.8, 1.61, 18.84], [4.8, 5.44, 18.84], [3.68, 3.7, 18.87], [2.4, 7.27, 18.93], [1.63, 4.34, 19.48], [2.91, 0.49, 19.73], [4.3, 5.76, 20.86], [0.77, 1.93, 21.08], [0.01, 6.61, 21.67], [3.52, 2.53, 21.71], [2.4, 4.61, 21.67], [2.41, 0.79, 21.67], [1.28, 6.69, 21.81], [4.79, 2.64, 21.8], [4.04, 7.35, 22.4], [0.48, 3.53, 22.61], [1.86, 1.18, 23.6], [2.99, 4.82, 24.05], [2.25, 1.96, 24.53], [0.99, 5.52, 24.73], [0.0, 0.08, 24.59], [4.69, 3.8, 24.52], [3.5, 2.11, 24.79], [2.28, 5.67, 24.68], [1.35, 2.54, 25.24], [2.8, 6.71, 25.21], [3.38, 7.24, 38.2], [4.58, 5.97, 36.44], [3.38, 7.24, 34.62], [4.58, 5.97, 32.82], [3.37, 7.25, 31.01], [4.54, 5.97, 29.21], [3.28, 7.14, 27.34], [3.38, 4.69, 38.2], [4.58, 3.42, 36.44], [3.38, 4.69, 34.62], [4.58, 3.42, 32.82], [3.38, 4.69, 31.01], [4.62, 3.39, 29.19], [3.39, 4.61, 27.47], [3.38, 2.15, 38.2], [4.58, 0.87, 36.44], [3.38, 2.15, 34.62], [4.58, 0.87, 32.82], [3.39, 2.15, 31.02], [4.57, 0.89, 29.2], [3.51, 2.08, 27.37], [0.98, 7.24, 38.2], [2.18, 5.97, 36.44], [0.98, 7.24, 34.62], [2.18, 5.97, 32.82], [0.97, 7.25, 31.01], [2.15, 5.97, 29.22], [0.88, 7.3, 27.5], [0.98, 4.69, 38.2], [2.18, 3.42, 36.44], [0.98, 4.69, 34.62], [2.18, 3.42, 32.82], [0.98, 4.69, 31.01], [2.21, 3.4, 29.2], [0.96, 4.77, 27.45], [0.98, 2.15, 38.2], [2.18, 0.87, 36.44], [0.98, 2.15, 34.62], [2.18, 0.87, 32.82], [0.99, 2.14, 31.02], [2.19, 0.89, 29.17], [1.11, 2.22, 27.32]], "relaxed_positions_A": [[1.96, 5.86, 6.6], [3.33, 2.17, 6.74], [2.48, 6.81, 7.25], [1.22, 2.72, 7.26], [0.04, 4.79, 7.39], [0.03, 1.05, 7.51], [3.77, 6.94, 7.28], [2.5, 2.84, 7.43], [1.75, 7.63, 7.94], [2.93, 3.7, 8.3], [4.31, 1.31, 9.43], [0.77, 5.15, 9.59], [0.02, 2.21, 10.2], [3.53, 5.79, 10.2], [2.37, 0.21, 10.23], [2.41, 4.05, 10.24], [1.29, 2.31, 10.29], [0.0, 5.87, 10.32], [4.05, 2.96, 10.9], [0.52, 6.71, 11.14], [1.89, 4.35, 12.23], [3.17, 0.5, 12.48], [2.4, 5.22, 13.03], [1.12, 1.14, 13.09], [4.8, 3.23, 13.12], [4.8, 7.05, 13.12], [3.68, 5.32, 13.15], [2.4, 1.24, 13.2], [1.63, 5.96, 13.76], [2.91, 2.11, 14.01], [4.29, 7.36, 15.09], [0.77, 3.51, 15.34], [4.8, 0.59, 15.89], [3.52, 4.15, 15.95], [2.4, 6.24, 15.98], [2.4, 2.42, 15.98], [1.28, 0.69, 16.01], [4.8, 4.25, 16.07], [4.03, 1.33, 16.62], [0.51, 5.12, 16.87], [1.89, 2.74, 17.95], [3.17, 6.53, 18.2], [2.4, 3.61, 18.76], [1.12, 7.17, 18.81], [4.8, 1.61, 18.84], [4.8, 5.44, 18.84], [3.68, 3.7, 18.87], [2.4, 7.27, 18.93], [1.63, 4.34, 19.48], [2.91, 0.49, 19.73], [4.27, 5.76, 20.83], [0.77, 1.94, 21.05], [-0.0, 6.61, 21.65], [3.51, 2.53, 21.66], [2.4, 4.6, 21.71], [2.4, 0.78, 21.69], [1.28, 6.68, 21.75], [4.78, 2.65, 21.78], [4.05, 7.35, 22.38], [0.46, 3.53, 22.58], [1.81, 1.18, 23.57], [3.0, 4.83, 24.02], [2.22, 1.96, 24.49], [0.98, 5.53, 24.64], [0.01, 0.09, 24.63], [4.67, 3.8, 24.55], [3.48, 2.11, 24.71], [2.26, 5.7, 24.63], [1.34, 2.53, 25.23], [2.76, 6.75, 25.15], [3.4, 7.24, 38.27], [4.6, 5.96, 36.5], [3.4, 7.24, 34.69], [4.6, 5.97, 32.89], [3.39, 7.25, 31.06], [4.57, 5.97, 29.26], [3.33, 7.16, 27.42], [3.4, 4.69, 38.27], [4.6, 3.42, 36.5], [3.4, 4.69, 34.69], [4.6, 3.42, 32.89], [3.4, 4.68, 31.07], [4.63, 3.39, 29.24], [3.4, 4.62, 27.51], [3.4, 2.14, 38.27], [4.6, 0.87, 36.5], [3.4, 2.14, 34.69], [4.6, 0.87, 32.89], [3.4, 2.15, 31.07], [4.6, 0.89, 29.24], [3.5, 2.1, 27.44], [1.0, 7.24, 38.27], [2.2, 5.96, 36.5], [1.0, 7.24, 34.69], [2.2, 5.97, 32.89], [0.99, 7.24, 31.07], [2.18, 5.97, 29.26], [0.93, 7.29, 27.54], [1.0, 4.69, 38.27], [2.2, 3.42, 36.5], [1.0, 4.69, 34.69], [2.2, 3.42, 32.89], [0.99, 4.69, 31.06], [2.22, 3.4, 29.24], [0.98, 4.76, 27.51], [1.0, 2.14, 38.27], [2.2, 0.87, 36.5], [1.0, 2.14, 34.69], [2.2, 0.87, 32.89], [1.0, 2.14, 31.07], [2.21, 0.89, 29.22], [1.09, 2.2, 27.37]], "largest_force_eV_per_A": 0.184}, "notes_on_the_results": {"known_limit": "Against measurements of liquid metals on crystals with a gap, this method's works of separation did worse than predicting no change. They are those of ideal, clean faces, and can be many times the measured ones, above all on diamond, SiC and nitrides. Our DFT code often warns that a k-mesh, which is shifted off Γ, lacks the crystal's symmetry. For 107 bulk crystals with that warning, the HSE06 gaps were within 0.1 eV of VASP's. Its effect on the slabs is untested. "}, "run_times": ["structure search with the learned potential PET-MAD and D3 (112 atoms): 329 s on 16 vCPUs (AMD EPYC).", "r²SCAN+rVV10 potentials and edges of a bulk crystal in our DFT code (10 atoms): 6 s on 16 vCPUs (AMD EPYC).", "HSE06 band edges of a bulk crystal in our DFT code (10 atoms): 7 s on 16 vCPUs (Intel Xeon).", "r²SCAN+rVV10 relaxation of a slab in our DFT code, 3 runs (42 to 112 atoms): 18 to 445 s each on 16 vCPUs (AMD EPYC).", "r²SCAN+rVV10 single point of a slab in our DFT code, 3 runs (42 to 112 atoms): 31 to 272 s each on 16 vCPUs (AMD EPYC)."]}